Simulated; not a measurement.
{"formula": "Ca2Y3S6", "space_group": "C2/m", "property": "plasma frequency and Fermi velocity", "method": {"name": "r²SCAN", "program": "The DFT code and BoltzTraP2 26.3.1", "known_error": "In our tests on 28 metals, its plasma frequencies missed the measured ones by 13% in the median and were mostly too high, most of all in the magnets Fe and FeSn, at 1.7 and 2.6 times the measured."}, "notes": ["BoltzTraP2 interpolated the bands from 654 irreducible k-points. The sums over the Fermi surface are at 300 K, without spin–orbit coupling. The plasma frequency is Drude's, unscreened. All electrons are taken to have one mean free path λ, which isn't calculated. Correlations that make electrons heavier are left out."], "structure": {"cell": {"a": 6.828, "b": 11.812, "c": 6.918, "beta": 109.07}, "sites": [["Ca", "4g", 0, 0.1676, 0], ["Y", "2c", 0, 0, 0.5], ["Y", "4h", 0, 0.3364, 0.5], ["S", "4i", 0.2482, 0, 0.2598], ["S", "8j", 0.2423, 0.1697, 0.737]], "relaxed_in": "r²SCAN", "starting_structure": "a guess, made by putting other elements into another crystal's structure, and relaxing or resizing it with learned potentials"}, "values": {"plasma_frequency_eV": 2.79, "rms_fermi_velocity_1e5_m_per_s": 5.51, "resistivity_times_mean_free_path_1e-16_ohm_m2": 35.3, "lowest_plasma_frequency_eV": 2.55, "highest_plasma_frequency_eV": 2.96, "resistivity_times_mean_free_path_along_best_axis_1e-16_ohm_m2": 31.7, "resistivity_times_mean_free_path_along_worst_axis_1e-16_ohm_m2": 40.5}, "ground_state": {"method": "r²SCAN", "program": "dft", "energy_above_hull_meV_per_atom": 4, "magnetic_order": "none"}, "notes_on_the_results": {"notes": ["The plasma frequency is 2.96 eV normal to the bc plane, 2.85 along b and 2.55 along c, with a root mean square of 2.79. On their own k-mesh, these sums have 0.24 states per eV and atom at the Fermi level.", "The resistivity times λ is 31.7 × 10⁻¹⁶ Ω m² at 5° from the normal to the bc plane, 34.8 along b and 40.5 at 5° from c, with a harmonic mean of 35.3."]}, "run_times": {"this_property": ["r²SCAN single point with band energies, 5 runs (11 atoms, 192 k-points): from 12 s (bands at 86 k-points) to 40 s (bands at 654 k-points) on 16 vCPUs (AMD EPYC), summing to 1.9 min.", "BoltzTraP2, band interpolation and Boltzmann transport, 3 runs (11 atoms, 3 bands): from 2 s (86 irreducible k-points) to 3 s (654 irreducible k-points) on 4 vCPUs (Intel Xeon), summing to 8 s.", "Together these used 31 vCPU-minutes."]}}